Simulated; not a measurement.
{"formula": "Rb3In3SnO8", "space_group": "R-3m", "property": "orbital make-up of the electronic states", "method": {"name": "r²SCAN, with Löwdin's projections of the states", "program": "our DFT code", "known_error": "In our tests on 61 crystals, our DFT code and VASP agreed within 0.05 eV on a centre and 1 point on a share nine times in ten, but another choice of orbitals often changes a share by 10 to 60% of itself, and typically moves a centre by 0.1 eV, or by 0.3 for an early metal's d and 0.7 for a metal's p."}, "notes": ["Our DFT code projects the states on free atoms' orbitals, made orthogonal by Löwdin's method, and our own script averages over energy, so counts and shares are approximate.", "A shell's centre is the mean energy of the middle 80% of its filled states, over all its element's atoms, and its marks are the means around their 10% and 90% points. Its count includes its share of the bonds, so a formally empty shell has one too.", "What a shell has below the lowest energy that is counted, as in the 2s bands of N, O and F, is left out, so its count can be short.", "Energies are from the valence-band top, and states are counted down to −12 eV, or −17 for Rb 4p, In 5s and Sn 5s. A shell may have gaps between its marks, so its centre is a mean and needn't be a level. Weight in a distant band can pull a mark far out, and the centre too.", "The shares of the highest filled and the lowest empty state are means over any states that are degenerate with them. Those within 0.3 eV can differ, since a flatter band nearby can outweigh that state.", "These states are calculated without spin–orbit coupling, which would split In 5p, Rb 4p and Sn 5p.", "The remaining notes are on the crystal's structure and ground state.", "The gap in r²SCAN is typically 20 to 30% too narrow, by our tests."], "caution": "Some of these results are doubtful; see the notes after them.", "structure": {"cell": {"a": 6.56, "c": 19.626}, "sites": [["Rb", "9d", 0.5, 0, 0.5], ["In", "9e", 0.5, 0, 0], ["Sn", "3a", 0, 0, 0], ["O", "6c", 0, 0, 0.2773], ["O", "18h", 0.1585, 0.8415, 0.0557]], "relaxed_in": "r²SCAN", "starting_structure": "a guess, made by putting other elements into another crystal's structure, and relaxing or resizing it with learned potentials"}, "values": {"filled_shells": {"Rb 4p": {"electrons_per_atom": 5.9, "centre_eV": -9.64, "lower_mark_eV": -10.5, "upper_mark_eV": -9.1}, "In 5s": {"electrons_per_atom": 0.6, "centre_eV": -4.03, "lower_mark_eV": -4.9, "upper_mark_eV": -3.3}, "In 5p": {"electrons_per_atom": 0.7, "centre_eV": -2.35, "lower_mark_eV": -4.0, "upper_mark_eV": -1.1}, "Sn 5s": {"electrons_per_atom": 0.7, "centre_eV": -5.49, "lower_mark_eV": -5.6, "upper_mark_eV": -5.0}, "Sn 5p": {"electrons_per_atom": 0.9, "centre_eV": -2.9, "lower_mark_eV": -3.8, "upper_mark_eV": -1.8}, "O 2p": {"electrons_per_atom": 5.0, "centre_eV": -1.49, "lower_mark_eV": -3.9, "upper_mark_eV": -0.2}}, "shares_within_0.3_eV_of_the_valence_band_top_percent": {"O 2p": 95, "the rest": 5}, "shares_within_0.3_eV_of_the_conduction_band_bottom_percent": {"In 5s": 15, "O 2p": 14, "Sn 5s": 6, "the rest": 65}, "shares_of_the_highest_filled_state_percent": {"O 2p": 96, "the rest": 4}, "shares_of_the_lowest_empty_state_percent": {"In 5s": 15, "O 2p": 11, "Sn 5s": 5, "the rest": 69}}, "ground_state": {"method": "r²SCAN", "program": "our DFT code", "energy_above_hull_meV_per_atom": 1, "magnetic_order": "none"}, "notes_on_the_results": {"notes": ["The highest energy at which Rb 4p holds most of the states is −8.93 eV, and the next band begins 3.25 eV above that.", "The rest of the states lies in shells that aren't named, such as most elements' outer s, or in no orbital, as between the atoms. At the conduction-band bottom it is so large that the named shells are a poor description. Most metals' empty p shells aren't projected on, so their neighbours' counts and shares take in part of that weight."]}, "run_times": {"this_property": ["Our DFT code, r²SCAN single point with density of states (15 atoms, 5×5×5 k-mesh, 10×10×10 k-mesh for the density of states): 24 s on 16 vCPUs (Intel Xeon)."]}}